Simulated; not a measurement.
{"formula": "La3Pt5Si", "space_group": "Imma", "property": "orbital make-up of the electronic states", "method": {"name": "r²SCAN, with Löwdin's projections of the states", "program": "our DFT code", "known_error": "In our tests on 61 crystals, our DFT code and VASP agreed within 0.05 eV on a centre and 1 point on a share nine times in ten, but another choice of orbitals often changes a share by 10 to 60% of itself, and typically moves a centre by 0.1 eV, or by 0.3 for an early metal's d and 0.7 for a metal's p."}, "notes": ["Our DFT code projects the states on free atoms' orbitals, made orthogonal by Löwdin's method, and our own script averages over energy, so counts and shares are approximate.", "A shell's centre is the mean energy of the middle 80% of its filled states, over all its element's atoms, and its marks are the means around their 10% and 90% points. Its count includes its share of the bonds, so a formally empty shell has one too.", "Energies are from the Fermi level, and states are counted down to −12 eV, or −17 for La 5d and Si 3p. A shell may have gaps between its marks, so its centre is a mean and needn't be a level. Weight in a distant band can pull a mark far out, and the centre too.", "Densities of states are of both spins, and are converged to about 5%, except beside narrow peaks and in dips. Those at the Fermi level are averaged over about 0.1 eV, so beside a steep edge they take in its tail.", "The rest of the states lies in shells that aren't named, such as most elements' outer s, or in no orbital, as between the atoms. Most metals' empty p shells aren't projected on, so their neighbours' counts and shares take in part of that weight.", "The d shell of La is wide enough to take in part of the neighbours' states, so its weight in the filled states and at the Fermi level can be too high.", "The f shell of La is empty in the free atom, so its count is mixed in from other states, and its weight in the filled states and at the Fermi level depends much on the projection.", "These states are calculated without spin–orbit coupling, which would split Pt 5d."], "values": {"filled_shells": {"La 5d": {"electrons_per_atom": 2.1, "centre_eV": -2.94, "lower_mark_eV": -5.7, "upper_mark_eV": -0.5}, "La 4f": {"electrons_per_atom": 0.2, "centre_eV": -2.43, "lower_mark_eV": -4.4, "upper_mark_eV": -0.4}, "Pt 5d": {"electrons_per_atom": 9.0, "centre_eV": -3.24, "lower_mark_eV": -4.7, "upper_mark_eV": -1.7}, "Si 3p": {"electrons_per_atom": 2.8, "centre_eV": -4.32, "lower_mark_eV": -6.4, "upper_mark_eV": -0.6}}, "states_at_the_fermi_level_per_eV_per_atom": 0.48, "mean_states_per_eV_per_atom_in_ranges_from_the_fermi_level": {"−1.5 to 0 eV": 0.49, "−0.3 to 0 eV": 0.48, "0 to 0.3 eV": 0.45, "0 to 1.5 eV": 0.51}, "shares_at_the_fermi_level_percent": {"La 5d": 38, "Pt 5d": 24, "Si 3p": 11, "La 4f": 4, "the rest": 23}, "states_at_the_fermi_level_per_eV_per_atom_of_its_element": {"La 5d": 0.55, "La 4f": 0.059, "Pt 5d": 0.21, "Si 3p": 0.46}}, "structure": {"cell": {"a": 7.499, "b": 13.181, "c": 7.62}, "sites": [["La", "4e", 0, 0.25, 0.631], ["La", "8h", 0, 0.0487, 0.2746], ["Pt", "4c", 0.25, 0.25, 0.25], ["Pt", "16j", 0.1981, 0.1095, 0.936], ["Si", "4e", 0, 0.25, 0.0395]], "relaxed_in": "r²SCAN", "starting_structure": "a guess, made by putting other elements into another crystal's structure, and relaxing or resizing it with learned potentials"}, "ground_state": {"method": "r²SCAN", "program": "our DFT code", "energy_above_hull_meV_per_atom": 16, "magnetic_order": "none"}, "notes_on_the_results": {"notes": ["Within 1.5 eV of the Fermi level the density of states, per eV and atom and averaged over about 0.1 eV, is highest (0.72) at the lower end of that range. Within 1.5 eV of the Fermi level it is lowest (0.35) at −0.45 eV."]}, "run_times": {"this_property": ["Our DFT code, r²SCAN single point with density of states (18 atoms, 6×6×6 k-mesh, 10×10×10 k-mesh for the density of states): 3.2 min on 16 vCPUs (Intel Xeon)."]}}